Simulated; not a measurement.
{"title": "Ordered monolayers of R–PO(OH)₂ (R = undec-10-enyl) on bare wurtzite ZnO(10-10)", "method": "Plane-wave PAW DFT in VASP 6.6.1, at 0 K with no vibrations. rev-vdW-DF2 relaxed the structures, and r²SCAN+rVV10, optB88-vdW and BEEF-vdW are single points on those. The three vdW-DFs use VASP's recommended PAW datasets at 500 eV, and r²SCAN+rVV10 harder ones at 600 eV. The single points have real-space projectors, a dipole correction and on a metal a finer mesh of k-points than the relaxations. Smearing is Gaussian, of 0.15 eV on a metal and otherwise 0.03, and energies are extrapolated to none. At each density, rigid molecules with extended chains were packed from random starts, the learned potential PET-MAD-S with D3 relaxed and varied the best of those, and DFT relaxed the lowest few. The free molecule is the lowest of up to four conformers, with its chain extended. A second search on the potential began from the lowest arrangements of the heads and their protons that it had found with ethyl tails. Where a layer seemed to lie too high it had a further start, which was built from a like layer with another tail or on a like face, or came from a longer search on the potential.", "known_errors": "This kind of calculation missed our marks against measured monolayers, each of which was compared at its measured density, or else at the one with the lowest energy per molecule. For 33 layers the change of work function was off by 0.5 to 0.6 eV (69 to 87%, by the functional), mostly too negative, which is about as poor as guessing one value. Only 8 of those were measured from a clean face, and there rev-vdW-DF2 was off by 0.4 eV (56%). The tilts of 22 were off by 23° (109%), mostly too large. The thicknesses of 13 were off by 18%, and the densities of 18 by 19%, both mostly too small. The energies are unchecked. A second, harder search of 55 random layers found a packing over 0.1 eV lower for 3 of them, by up to 0.3 eV (16%). It moved their changes of work function, which depend strongly on the packing, by about 0.14 eV (12%) on average, and by up to 1.6 eV. Finer k-points moved 16 layers' energies by at most 0.02 eV (0.3% on average). The layer is a perfect crystal with at most three molecules in its cell, on a flat face. So small a cell can space the heads unevenly, which overstates a layer's crowding. A real layer has disordered chains, domains and pinholes, and may rebuild the face, as thiolates do on Cu, Ag and Au by binding adatoms. The search started from the stated form of the head, with acidic protons free to move, so another form may be lower. No barrier to forming the layer, or to its falling apart, was calculated. The energies leave out the entropy that a gas loses on binding, and any solvent, so they don't by themselves say which density forms. ", "face": {"name": "bare wurtzite ZnO(10-10)", "made": "The slab was cut from the bulk crystal, with 4 bilayers, of which the lowest 2 are held. Its back is bare and relaxed. It keeps the lattice constants of r²SCAN+rVV10, and was relaxed again in each layer's own cell."}, "molecule": {"formula": "C₁₁H₂₃O₃P", "smiles": "OP(=O)(O)CCCCCCCCCC=C", "R": "undec-10-enyl"}, "equation": "R–PO(OH)₂ → RPO₃H* + H*", "notation": "* marks what is on the face, and a negative energy is downhill from the clean face and the gas. The H* is on one of the face's anions. A tilt is from the face's normal, and the thickness runs from the clean face's highest atom to each molecule's highest, both other than H, and is averaged over the cell's molecules. The change of work function is that of the vacuum level over the face, against that under the slab. It leaves out band bending.", "layers": [{"molecules_per_nm²": 3.98, "area_per_molecule_Å²": 25.1, "molecules_in_the_cell": 2, "k_points": "2×3", "energy_of_the_equation_per_molecule_eV": {"rev-vdW-DF2": -3.7, "r²SCAN+rVV10": -3.95, "optB88-vdW": -4.2, "BEEF-vdW": -3.19}, "energy_per_area_in_rev-vdW-DF2_eV_per_nm²": -14.7, "change_of_work_function_eV": {"rev-vdW-DF2": 0.23, "r²SCAN+rVV10": 0.35, "optB88-vdW": 0.23, "BEEF-vdW": 0.36}, "tilt_of_each_tail_degrees": [42, 47], "thickness_Å": 13.0, "gauche_bonds_within_the_cell's_tails": 0, "each_molecule's_bonds_to_the_face_Å": ["O–Zn 1.91, O–Zn 1.99", "O–Zn 1.92"], "packings_relaxed_with_the_potential": 476, "DFT's_other_packings_above_it_eV_per_molecule": [0.05, 0.07, 0.08], "doubts": ["Some of these results are doubtful; see the notes after them."], "notes_on_the_results": {"doubts": ["A proton has passed between the cell's heads, which hold 0 and 2 acidic H, so the equation gives only their average form."]}}, {"molecules_per_nm²": 2.98, "area_per_molecule_Å²": 33.5, "molecules_in_the_cell": 1, "k_points": "3×3", "energy_of_the_equation_per_molecule_eV": {"rev-vdW-DF2": -3.95, "r²SCAN+rVV10": -4.24, "optB88-vdW": -4.41, "BEEF-vdW": -3.59}, "energy_per_area_in_rev-vdW-DF2_eV_per_nm²": -11.8, "change_of_work_function_eV": {"rev-vdW-DF2": -0.45, "r²SCAN+rVV10": -0.36, "optB88-vdW": -0.45, "BEEF-vdW": -0.34}, "tilt_of_each_tail_degrees": [55], "thickness_Å": 11.3, "gauche_bonds_within_the_cell's_tails": 0, "each_molecule's_bonds_to_the_face_Å": ["O–Zn 1.93, O–Zn 1.98"], "packings_relaxed_with_the_potential": 240, "DFT's_other_packings_above_it_eV_per_molecule": [0.08, 0.12]}, {"molecules_per_nm²": 2.39, "area_per_molecule_Å²": 41.9, "molecules_in_the_cell": 2, "k_points": "2×2", "energy_of_the_equation_per_molecule_eV": {"rev-vdW-DF2": -3.93, "r²SCAN+rVV10": -4.25, "optB88-vdW": -4.39, "BEEF-vdW": -3.51}, "energy_per_area_in_rev-vdW-DF2_eV_per_nm²": -9.4, "change_of_work_function_eV": {"rev-vdW-DF2": 0.02, "r²SCAN+rVV10": 0.12, "optB88-vdW": 0.03, "BEEF-vdW": 0.14}, "tilt_of_each_tail_degrees": [70, 61], "thickness_Å": 9.0, "gauche_bonds_within_the_cell's_tails": 0, "each_molecule's_bonds_to_the_face_Å": ["O–Zn 1.91, O–Zn 1.95", "O–Zn 1.94, O–Zn 1.97"], "packings_relaxed_with_the_potential": 479, "DFT's_other_packings_above_it_eV_per_molecule": [0.03, 0.06], "notes_on_the_results": {"doubts": ["Protons moved as it relaxed. In each cell the molecules have given 3 to the face, where by the equation they give 2. The values are of the relaxed structure."]}}], "between_the_densities": {"molecules_per_nm²_with_the_lowest_energy_per_molecule": {"rev-vdW-DF2": 2.98, "r²SCAN+rVV10": 2.39, "optB88-vdW": 2.98, "BEEF-vdW": 2.98}, "one_density_is_within_0.05_eV_of_the_lowest_in_every_method": true, "energy_of_each_added_molecule_eV": {"from 2.39 to 2.98 per nm²": {"rev-vdW-DF2": -4.1, "r²SCAN+rVV10": -4.2, "optB88-vdW": -4.5, "BEEF-vdW": -3.9}, "from 2.98 to 3.98 per nm²": {"rev-vdW-DF2": -2.9, "r²SCAN+rVV10": -3.1, "optB88-vdW": -3.6, "BEEF-vdW": -2.0}}, "note": "An added molecule's energy is a small difference between two layers, which magnifies their errors several times."}, "structure_of_one_layer": {"molecules_per_nm²": 3.98, "cell_Å": [[-6.451, 5.196, 0.0], [-3.226, -5.196, 0.0], [0.0, 0.0, 48.0]], "atoms_Å": ["Zn -8.07 0.16 1.34 held", "O -4.84 1.97 1.00 held", "Zn -3.23 2.58 1.82 held", "O -6.46 -0.66 1.96 held", "Zn -6.45 5.18 3.88 held", "O -6.45 1.94 3.77 held", "Zn -4.84 2.56 4.68 held", "O -8.06 -0.67 4.76 held", "Zn -8.06 -0.01 6.64", "O -4.84 1.93 6.58", "Zn -6.45 2.58 7.53", "O -6.45 4.57 7.59", "Zn -6.38 0.02 9.37", "O -6.41 1.97 9.40", "Zn -4.81 2.57 10.48", "O -8.01 -0.60 10.31", "Zn -4.84 0.16 1.34 held", "O -4.84 -3.22 1.00 held", "Zn -3.23 -2.62 1.82 held", "O -3.23 -0.66 1.96 held", "Zn -6.45 -0.02 3.88 held", "O -3.22 1.94 3.77 held", "Zn -4.84 -2.64 4.68 held", "O -4.84 -0.67 4.76 held", "Zn -4.81 -0.05 6.64", "O -4.84 -3.25 6.61", "Zn -3.24 2.52 7.58", "O -6.44 -0.69 7.56", "Zn -3.18 -0.05 9.58", "O -3.26 1.93 9.48", "Zn -4.86 -2.72 10.54", "O -4.87 -0.70 10.49", "Zn -1.62 0.16 1.34 held", "O -8.07 1.97 1.00 held", "Zn -6.45 2.58 1.82 held", "O -6.46 4.54 1.96 held", "Zn -3.23 -0.02 3.88 held", "O -3.22 -3.26 3.77 held", "Zn -8.06 2.56 4.68 held", "O -1.61 -0.67 4.76 held", "Zn -1.64 -0.04 6.66", "O -8.09 1.97 6.60", "Zn -3.24 -2.65 7.63", "O -3.23 -0.66 7.67", "Zn -6.52 5.13 9.48", "O -3.26 -3.27 9.55", "Zn -1.56 -2.73 10.50", "O -1.60 -0.77 10.46", "O -5.56 0.22 12.84", "P -6.39 1.54 12.86", "O -7.75 1.34 12.11", "O -5.59 2.69 12.22", "C -6.74 2.03 14.57", "C -5.72 3.03 15.14", "C -6.06 3.43 16.58", "C -5.17 4.54 17.12", "C -5.48 4.93 18.56", "C -4.66 6.12 19.06", "C -4.89 6.45 20.53", "C -4.15 7.71 20.99", "C -4.34 8.02 22.48", "C -3.56 9.22 22.92", "C -4.10 10.35 23.38", "H -4.29 0.43 13.58", "H -6.80 1.12 15.18", "H -7.74 2.50 14.56", "H -4.70 2.60 15.11", "H -5.70 3.92 14.49", "H -7.12 3.76 16.63", "H -6.00 2.54 17.24", "H -4.11 4.24 17.03", "H -5.27 5.44 16.47", "H -6.55 5.16 18.66", "H -5.30 4.06 19.22", "H -4.91 7.01 18.44", "H -3.58 5.93 18.88", "H -5.97 6.57 20.72", "H -4.57 5.59 21.15", "H -4.49 8.58 20.39", "H -3.07 7.60 20.77", "H -4.02 7.13 23.06", "H -5.41 8.17 22.69", "H -2.47 9.15 22.83", "H -5.19 10.47 23.48", "H -3.48 11.20 23.67", "O -3.43 0.64 14.15", "P -2.09 0.95 13.40", "O -2.31 1.97 12.27", "O -1.45 -0.37 12.88", "C -1.01 1.60 14.67", "C -1.58 2.79 15.46", "C -0.53 3.40 16.38", "C -1.01 4.59 17.20", "C 0.12 5.20 18.03", "C -0.29 6.42 18.86", "C 0.86 6.95 19.72", "C 0.50 8.19 20.55", "C 1.68 8.69 21.40", "C 1.38 9.94 22.17", "C 1.39 10.04 23.50", "H -1.50 -0.52 11.79", "H -0.08 1.89 14.14", "H -0.75 0.77 15.35", "H -1.96 3.56 14.76", "H -2.45 2.45 16.05", "H -0.14 2.62 17.06", "H 0.33 3.73 15.76", "H -1.43 5.36 16.52", "H -1.83 4.28 17.87", "H 0.54 4.43 18.70", "H 0.95 5.49 17.35", "H -1.15 6.16 19.51", "H -0.65 7.22 18.18", "H 1.20 6.15 20.41", "H 1.72 7.19 19.07", "H -0.36 7.96 21.21", "H 0.16 9.00 19.87", "H 2.54 8.88 20.72", "H 1.99 7.89 22.09", "H 1.12 10.82 21.57", "H 1.64 9.18 24.13", "H 1.16 10.98 24.01", "H -7.98 -0.15 11.21", "H -5.08 -0.35 11.44"]}, "run_times": ["rev-vdW-DF2 relaxation of a molecule in VASP, with the learned potential PET-MAD-S choosing the steps, 3 runs (38 atoms): 414 to 546 s each on 32 vCPUs (AMD EPYC, Intel Xeon).", "single points of a molecule in VASP, in rev-vdW-DF2, optB88-vdW, BEEF-vdW (38 atoms): 464 s on 32 vCPUs (AMD EPYC).", "single points of a molecule in VASP, in r²SCAN+rVV10 (38 atoms): 563 s on 32 vCPUs (AMD EPYC).", "search over packings with the learned potential PET-MAD-S and D3, 20 runs (74 to 156 atoms): 765 to 2,194 s each on 32 vCPUs (AMD EPYC, Intel Xeon).", "rev-vdW-DF2 relaxation in VASP, with the learned potential PET-MAD-S choosing the steps, 12 runs (70 to 156 atoms): 525 to 2,487 s each on 32 vCPUs (AMD EPYC, Intel Xeon).", "rev-vdW-DF2 relaxation in VASP, with the learned potential PET-MAD-S choosing the steps, 6 runs (32 to 48 atoms): 388 to 769 s each on 16 vCPUs (AMD EPYC).", "single points in VASP, in rev-vdW-DF2, optB88-vdW, BEEF-vdW, 4 runs (70 to 156 atoms): 717 to 3,916 s each on 32 vCPUs (AMD EPYC, Intel Xeon).", "single points in VASP, in r²SCAN+rVV10, 6 runs (32 to 156 atoms): 728 to 3,826 s each on 32 vCPUs (AMD EPYC, Intel Xeon).", "single points in VASP, in rev-vdW-DF2, with spin, 3 runs (70 to 156 atoms): 493 to 1,119 s each on 32 vCPUs (AMD EPYC, Intel Xeon).", "single points in VASP, in rev-vdW-DF2, optB88-vdW, BEEF-vdW, 2 runs (32 to 48 atoms): 1,500 to 1,609 s each on 16 vCPUs (AMD EPYC).", "search over packings with the learned potential PET-MAD-S and D3, 10 runs (45 to 70 atoms): 221 to 609 s each on 16 vCPUs (AMD EPYC, Intel Xeon)."]}